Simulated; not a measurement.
{"capacitor": "A film of tetragonal (P4₂/nmc) HfO₂ (100), 8 cation planes thick, at the polar bulk's lattice, between Ru(0001) electrodes", "model": "It's a periodic stack at 0 K, which starts as one domain with abrupt, coherent interfaces, though the search may move their outermost anions. One slab of the electrode joins the film's top to the next image's bottom, which shorts the capacitor. The cell's area is 78.5 Å², each plane has 6 of the film's cations, and the electrodes are strained onto it. Below, the bulk is a crystal that is held at the film's lattice in the plane, and relaxed across it. Unless a change is named, the film starts stoichiometric, with each face ending in half of a plane of O, one for each outermost cation. The face's indices are those of the fluorite's cube, and the fourfold axis lies in the plane, along the polar bulk's long axis. Polarisation is counted from the cubic fluorite's, with every O kept between its two planes of cations.", "method": "Plane-wave PAW DFT in VASP 6.6.1 at 520 eV, with 3 irreducible k-points, Gaussian smearing of 0.15 eV and no spin. For each face the learned potential PET-MAD proposed structures, from a basin-hopping search of the registry and the outermost atoms' places, at one orientation of the electrode. Where it found several low ones, they were ranked by three DFT steps each, in a film of 6 cation planes whose middle was held as in the bulk. The whole stack's atoms and its third cell vector were then relaxed in r²SCAN+rVV10, with PET-MAD proposing the steps. Every other method is a single point on that structure. A barrier is the distance from the Fermi level to the film's band edge, extrapolated to its outermost cations along the straight line of the electrostatic potential at its middle's atoms, whose slope is the field. In a polar (001) fluorite that line is fitted with a tail from each face, which falls to 31% a plane, so its field is the one that the middle would have without the faces' distortions. r²SCAN+rVV10's edges are those of a crystal that repeats the film's middle, on a Γ-centred mesh and without spin–orbit coupling. Each other method's edges are those, moved by its difference from r²SCAN+rVV10 in the bulk. r²SCAN+rVV10, PBEsol, LDA and RPBE, whose gaps are too small, are each self-consistent in the whole stack, as is TASK, whose gap is wider. The values with HSE06's edges keep r²SCAN+rVV10's potential and Fermi level in the stack. The polarisation is the Berry phase of the crystal that repeats the middle, and the displacement field adds the electrons' response to the film's field, by PBEsol's optical permittivity. A layer's offset is null where it lacks a fifth or more of the bulk's anions. A contact is a pair within 1.2 times the sum of its covalent radii, and isn't a bond where anions lie between two metals.", "known_errors": "These ideal interfaces miss our marks against measured ones, which are rough, oxidised and full of defects. Our 52 barriers with HSE06's edges are a mean of 0.6 eV (28%) off, counting three that we couldn't calculate as wholly wrong, and their changes between electrodes 0.47 eV (94%), with 71% of signs right. In GaN the Fermi level always came out too near the valence band, by up to 1.2 eV. In our own tests, HSE06 in the whole stack differed from its edges alone by a mean of 0.15 eV, and by up to 0.7 (25%). An electrode twice as thick moved two stacks' barriers by up to 0.07 eV (3%), and Quantum ESPRESSO matched VASP's PBEsol barriers to a mean of 0.01 eV (under 1%). These energies have no measured values to be checked against. Faces of nearly the same energy can have very different barriers, and the search can miss a lower one. Between HfO₂, Hf₀.₅Zr₀.₅O₂ and ZrO₂ on one electrode, beyond the usual shift between those films, 30% of the barriers differed by over 0.25 eV (14% of their mean), and the worst by 2.5 eV, which can reverse the change on switching. So such a difference may come from the face that was found, and not from the film or electrode.", "numerical_checks": "The relaxation took 39 DFT points, and left a largest force of 0.025 eV/Å. A single point with spin ended with no moment over 0.05 µB. A finer k-mesh moves PBEsol's barriers by up to 0.003 eV (0.1% of its gap), and the voltage across the film from -0.388 to -0.387 V (by 0%).", "doubts": ["The electrode is strained by up to 6.4%.", "Some of these results are doubtful; see the notes after them."], "the_film's_bulk": {"lattice": "held at the film's in the plane", "atoms_in_its_cell": 12, "that_cell's_r²SCAN+rVV10_edges_A": [5.221, 5.012, 5.038], "angles_deg": [90.0, 90.0, 90.0], "gaps_eV": {"r²SCAN+rVV10": 5.2, "PBEsol": 4.57, "LDA": 4.48, "RPBE": 4.8, "TASK": 6.04, "HSE06": 6.28}, "the_polar_phase's_r²SCAN+rVV10_polarisation_across_the_film_uC_per_cm2": 54.8, "its_PBEsol_optical_permittivity": 5.0}, "the_electrodes": {"crystal": "hcp Ru", "face": "Ru(0001)", "r²SCAN+rVV10_bulk_a_b_c_A": [2.699, 2.699, 4.255], "principal_strains_to_fit_the_film_percent": [2.2, -6.4], "atomic_planes": 6, "atoms_in_its_first_plane": {"Ru": 13}}, "against_the_polar_film": {"about": "Both capacitors have the same atoms and the polar bulk's lattice in the plane, and each has its own lowest interfaces.", "this_film": "Its middle turned polar.", "the_polar_film": "It stays polar, with 107% of the bulk's polarisation across its middle.", "energy_over_the_polar_capacitor_meV_per_formula_unit": {"r²SCAN+rVV10": 71.0, "PBEsol": 64.0, "LDA": 65.0, "RPBE": 60.0, "the_methods_agree_in_sign": "yes", "PBEsol_on_a_finer_k-mesh": 65.0}, "the_same_for_the_bulk_crystals_in_that_plane_meV_per_formula_unit": {"r²SCAN+rVV10": 90.0, "PBEsol": 83.0, "LDA": 81.0, "RPBE": 84.0}}, "the_film": {"outcome": "Its middle turned polar.", "between_the_outermost_cation_planes_A": 17.61, "barriers_at_the_bottom_and_top_eV": {"HSE06's edges on r²SCAN+rVV10's line-up": {"for_electrons": [2.9, 2.48], "for_holes": [3.14, 3.56]}, "r²SCAN+rVV10": {"for_electrons": [2.52, 2.1], "for_holes": [2.44, 2.86]}, "PBEsol": {"for_electrons": [2.17, 1.78], "for_holes": [2.16, 2.55]}, "LDA": {"for_electrons": [2.06, 1.68], "for_holes": [2.18, 2.56]}, "RPBE": {"for_electrons": [2.35, 1.96], "for_holes": [2.22, 2.6]}, "TASK": {"for_electrons": [3.03, 2.58], "for_holes": [2.77, 3.22]}, "PBEsol_on_a_finer_k-mesh": {"for_electrons": [2.16, 1.78], "for_holes": [2.17, 2.55]}}, "upward_field_in_the_film_MV_per_cm": {"r²SCAN+rVV10": -2.4, "PBEsol": -2.2, "LDA": -2.2, "RPBE": -2.2, "TASK": -2.6}, "r²SCAN+rVV10_in_the_middle": {"upward_polarisation_of_its_structure_at_no_field_uC_per_cm2": 50.7, "upward_displacement_field_uC_per_cm2": 49.7, "strain_across_the_film_percent": -0.1}, "r²SCAN+rVV10_cation_planes_from_the_bottom": {"height_A": [0.0, 2.52, 5.06, 7.58, 10.1, 12.62, 15.13, 17.61], "cations'_offset_above_their_layer's_anions_A": [null, 0.25, 0.26, 0.27, 0.27, 0.28, 0.28, null], "that_offset_in_the_bulk_A": [0.0, 0.0, 0.0, 0.0, 0.0, 0.0, 0.0, 0.0], "states_at_the_Fermi_level_per_eV_and_cation": [0.074, 0.0034, 0.00023, 1.8e-05, 4.4e-05, 0.00053, 0.0075, 0.13], "nearest_phase_of_each_pair_of_neighbouring_layers": ["distorted", "polar upwards", "polar upwards", "polar upwards", "polar upwards", "polar upwards", "polar upwards"], "cations'_mean_Bader_charge_e": [2.53, 2.65, 2.66, 2.66, 2.66, 2.66, 2.65, 2.4]}, "r²SCAN+rVV10_interfaces": {"bottom": {"outermost_cations_to_the_electrode's_first_plane_A": 2.91, "that_plane's_buckling_A": 0.82, "outermost_non-metals'_heights_beyond_those_cations_A": {"O": [1.08, 1.14, 1.17, 1.19, 1.26, 1.48]}, "contacts_from_the_film_to_the_electrode": [{"pair": "O–Ru", "per_nm2": 15.3, "shortest_and_mean_A": [2.04, 2.15]}, {"pair": "Hf–Ru", "per_nm2": 25.5, "shortest_and_mean_A": [2.9, 3.39]}], "the_film_is_reconstructed_here": "Its atoms under the outermost cations lie up to 0.9 Å from the bulk's sites.", "Bader_charge_of_the_electrode's_nearer_half_e_per_nm2": 1.65, "outermost_non-metals'_mean_Bader_charges_e": {"O": -1.18}, "search": "PET-MAD relaxed 192 structures, and DFT tried 4. In J/m² over the chosen one they had 0.00, 0.01, 0.00, 0.04 in r²SCAN+rVV10, roughly, and 0.00, 0.00, 0.02, 0.03 on PET-MAD."}, "top": {"outermost_cations_to_the_electrode's_first_plane_A": 2.6, "that_plane's_buckling_A": 0.26, "outermost_non-metals'_heights_beyond_those_cations_A": {"O": [0.31, 0.33, 0.39, 0.52, 0.86, 0.97]}, "contacts_from_the_film_to_the_electrode": [{"pair": "O–Ru", "per_nm2": 10.2, "shortest_and_mean_A": [2.1, 2.18]}, {"pair": "Hf–Ru", "per_nm2": 31.8, "shortest_and_mean_A": [2.71, 3.25]}], "the_film_is_reconstructed_here": "Its atoms under the outermost cations lie up to 1.1 Å from the bulk's sites.", "Bader_charge_of_the_electrode's_nearer_half_e_per_nm2": -0.97, "outermost_non-metals'_mean_Bader_charges_e": {"O": -1.22}, "search": "PET-MAD relaxed 192 structures, and DFT tried 4. In J/m² over the chosen one they had 0.02, 0.00, 0.05, 0.04 in r²SCAN+rVV10, roughly, and -0.02, 0.00, 0.02, 0.03 on PET-MAD."}}, "r²SCAN+rVV10_structure": {"formula": "O96Hf48Ru78", "cell_A": [[5.221, 5.012, 0.0], [-5.221, 10.024, 0.0], [0.137, -1.792, 33.838]], "only_these_atoms_are_printed": "those from 0.7 Å inside the outermost cations' planes to 3.7 Å outside", "atoms_x_y_z_A": "Ru -1.17 9.08 -3.08; Ru -1.80 3.67 -3.06; Ru -0.26 14.35 -3.04; Ru -0.69 11.69 -3.01; Ru -1.46 6.37 -3.01; Ru 0.56 4.74 -2.96; Ru 0.15 1.96 -2.95; Ru 1.34 10.15 -2.94; Ru 0.91 7.48 -2.91; Ru 3.00 5.96 -2.90; Ru -3.53 7.74 -2.89; Ru 2.63 3.29 -2.88; Ru -2.93 10.83 -2.26; O -4.15 9.18 -1.48; O 1.33 8.77 -1.26; O -1.02 4.13 -1.19; O 4.09 6.49 -1.17; O -1.56 9.56 -1.14; O -0.89 6.83 -1.08; Hf 0.23 10.20 -0.08; Hf 0.23 0.40 -0.02; Hf 2.77 2.80 -0.02; Hf -2.33 7.89 -0.01; Hf 2.96 7.96 0.01; Hf 0.01 5.42 0.11; O 1.81 4.43 0.65; O -0.81 13.87 0.67; Hf -0.08 12.64 17.55; Hf 0.00 2.65 17.56; Hf -2.61 10.41 17.62; Hf -2.60 5.22 17.63; Hf 2.67 5.28 17.63; Hf 0.04 7.74 17.65; O 3.32 8.37 17.92; O 0.73 9.61 17.94; O 0.88 4.37 18.00; O 4.40 4.35 18.13; O -1.86 12.13 18.47; O 0.96 1.09 18.58; Ru -1.46 8.65 20.07; Ru -3.81 7.51 20.09; Ru 0.96 9.79 20.11; Ru 3.06 8.29 20.12; Ru 0.26 4.47 20.15; Ru -1.77 6.05 20.15; Ru -1.02 11.36 20.23; Ru -0.62 14.13 20.23; Ru 0.60 7.09 20.23; Ru -0.19 1.70 20.28; Ru -3.44 10.18 20.32; Ru 2.25 2.89 20.33; Ru 2.63 5.67 20.33"}}, "notes_on_the_results": {"doubts": ["In this stack, the film didn't keep its starting state throughout. Its middle turned polar."]}, "run_times": ["r²SCAN+rVV10 relaxation of the film's bulk crystal in VASP, 2 runs (12 atoms): 265 to 678 s each on 32 vCPUs (AMD EPYC).", "r²SCAN+rVV10, PBEsol, LDA, RPBE, TASK band edges of the film's bulk crystal in VASP, 2 runs (12 atoms): 100 to 105 s each on 32 vCPUs (AMD EPYC).", "HSE06 band edges of the film's bulk crystal in VASP, 2 runs (12 atoms): 1,671 to 2,167 s each on 32 vCPUs (AMD EPYC).", "r²SCAN+rVV10 Berry phases and PBEsol optical permittivity of the film's bulk crystal in VASP (12 atoms): 1,045 s on 32 vCPUs (AMD EPYC).", "r²SCAN+rVV10 relaxation of an electrode's bulk crystal in VASP (2 atoms): 217 s on 16 vCPUs (AMD EPYC).", "search for an interface's structure with the learned potential PET-MAD, 4 runs (150 atoms): 565 to 1,241 s each on 32 vCPUs (AMD EPYC, Intel Xeon).", "first relaxation of a capacitor with the learned potential PET-MAD, 16 runs (186 to 222 atoms): 17 to 41 s each on 8 vCPUs (AMD EPYC, Intel Xeon).", "r²SCAN+rVV10 relaxation of a capacitor in VASP, with steps from PET-MAD, 21 runs (186 to 222 atoms): 3,399 to 15,405 s each on 32 vCPUs (AMD EPYC, Intel Xeon).", "r²SCAN+rVV10 single point of a capacitor in VASP, with Bader charges by critic2, 2 runs (222 atoms): 2,689 to 3,042 s each on 32 vCPUs (Intel Xeon).", "PBEsol, LDA, RPBE single points of a capacitor in VASP, 2 runs (222 atoms): 3,222 to 4,199 s each on 32 vCPUs (AMD EPYC, Intel Xeon).", "PBEsol single point of a capacitor in VASP, 2 runs (222 atoms): 2,204 to 2,809 s each on 32 vCPUs (AMD EPYC).", "r²SCAN+rVV10 single point of a capacitor with spin in VASP, 2 runs (222 atoms): 5,279 to 8,725 s each on 32 vCPUs (AMD EPYC).", "TASK single point of a capacitor in VASP, 2 runs (222 atoms): 3,163 to 3,261 s each on 32 vCPUs (AMD EPYC, Intel Xeon).", "r²SCAN+rVV10 band edges and Berry phase of a crystal that repeats the film's middle in VASP, 2 runs (12 atoms): 82 to 108 s each on 32 vCPUs (AMD EPYC)."]}